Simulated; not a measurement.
{"material": "amorphous Y₃₆Si₃₄Al₃₀ oxide", "family": "silicate, aluminate and oxynitride glasses", "design": {"Al": 30, "Mg": 0, "Sr": 0, "La": 0, "Y": 36, "Sc": 0, "Ta": 0, "Ti": 0, "nitrogen": 0}, "nominal_atomic_percent": {"Y": 13.48, "Si": 12.73, "Al": 11.24, "O": 62.55}, "method": "One small cell of this glass, which a learned potential quenched from the melt. r²SCAN in the DFT code relaxed the atoms without spin, in a cell whose volume the potential had set, and HSE06 was run on the result. A gap lies between a cell's highest filled and lowest empty levels at Γ, so tail and defect states count. The formation energy is from the elements' crystals and O₂ and N₂ molecules, with no correction. The quench is many orders of magnitude faster than any real melt's, and the glass has no hydrogen or pores, so a deposited film may be denser or lighter. This composition may crystallise or unmix when it is really melted.", "check_against_measurements": "None of these values has been checked against measurements.", "atoms_in_the_cell": {"Al": 9, "O": 52, "Si": 11, "Y": 11}, "shows_crystalline_order": false, "formation_energy_ev_per_atom": -3.302, "r2scan_gap_ev": 4.463, "hse06_gap_ev": 5.561, "relaxation": {"converged": true, "steps": 7, "energy_change_ev": -0.09, "largest_force_left_ev_per_angstrom": 0.023}, "structure_from_the_learned_potential": {"cubic_cell_side_angstrom": 10.3, "positions_angstrom": {"Al": [[0.947, 4.139, 1.223], [1.707, 2.092, 2.895], [3.998, 8.274, 7.418], [7.312, 4.204, 4.373], [3.341, 2.627, 10.292], [7.34, 1.401, 3.876], [3.221, 0.801, 8.245], [9.511, 6.344, 2.84], [9.979, 3.66, 4.195]], "O": [[8.605, 7.735, 2.222], [9.43, 7.029, 9.206], [2.978, 1.245, 6.579], [4.625, 9.78, 4.014], [2.051, 1.889, 9.072], [0.573, 4.631, 5.386], [0.24, 3.264, 2.595], [0.226, 2.576, 7.411], [7.378, 9.285, 0.465], [4.742, 4.83, 2.582], [2.139, 5.147, 2.141], [0.406, 9.466, 5.148], [8.693, 5.011, 3.619], [4.804, 2.731, 1.253], [8.861, 0.558, 3.616], [0.577, 8.413, 0.651], [2.114, 2.667, 1.223], [3.755, 4.964, 5.832], [6.353, 0.714, 2.493], [3.988, 6.699, 1.043], [8.113, 4.053, 7.451], [5.254, 9.739, 6.94], [7.074, 0.546, 5.548], [4.469, 9.792, 1.172], [7.198, 0.397, 8.419], [5.608, 4.818, 7.792], [1.725, 0.298, 2.879], [3.422, 2.608, 3.647], [1.621, 6.369, 9.859], [9.85, 1.096, 9.602], [6.198, 2.985, 3.598], [0.112, 7.1, 6.566], [3.731, 6.872, 8.636], [6.381, 5.296, 5.283], [6.795, 6.641, 0.655], [9.363, 9.537, 7.177], [3.187, 9.399, 8.635], [3.421, 6.968, 3.637], [6.193, 8.379, 2.678], [10.101, 5.744, 1.239], [2.849, 8.337, 6.098], [8.415, 2.822, 4.76], [0.44, 7.25, 3.652], [0.922, 2.135, 4.691], [0.318, 3.764, 9.799], [4.398, 1.519, 9.328], [8.33, 8.122, 5.203], [5.227, 7.163, 6.557], [6.628, 3.293, 9.595], [6.041, 2.295, 7.118], [1.898, 5.041, 7.643], [3.446, 4.371, 9.687]], "Si": [[4.708, 3.191, 2.832], [6.693, 3.555, 7.98], [0.443, 2.3, 9.033], [5.184, 5.53, 6.342], [5.276, 9.774, 2.552], [3.486, 5.955, 2.415], [6.352, 0.672, 7.059], [2.723, 5.619, 8.889], [9.701, 8.427, 6.007], [7.215, 7.968, 1.417], [0.165, 6.897, 0.118]], "Y": [[9.943, 5.16, 7.63], [2.642, 10.152, 4.924], [1.903, 6.56, 5.182], [9.566, 1.105, 5.837], [6.197, 1.11, 0.122], [2.254, 3.285, 6.13], [5.482, 5.1, 0.152], [2.957, 8.418, 0.242], [8.996, 9.466, 9.271], [6.235, 8.495, 5.109], [10.195, 9.336, 2.914]]}}, "structure_relaxed_by_dft": {"cubic_cell_side_angstrom": 10.3, "positions_angstrom": {"Al": [[0.958, 4.136, 1.241], [1.722, 2.081, 2.896], [3.977, 8.268, 7.422], [7.323, 4.212, 4.408], [3.353, 2.632, 10.292], [7.345, 1.405, 3.893], [3.228, 0.795, 8.256], [9.491, 6.347, 2.837], [9.986, 3.646, 4.203]], "O": [[8.6, 7.735, 2.21], [9.454, 7.02, 9.206], [2.968, 1.22, 6.594], [4.636, 9.799, 4.018], [2.075, 1.924, 9.057], [0.57, 4.616, 5.397], [0.257, 3.244, 2.611], [0.201, 2.589, 7.435], [7.401, 9.315, 0.479], [4.749, 4.846, 2.592], [2.148, 5.138, 2.18], [0.401, 9.446, 5.124], [8.702, 5.008, 3.638], [4.843, 2.765, 1.246], [8.863, 0.568, 3.623], [0.57, 8.412, 0.653], [2.135, 2.66, 1.23], [3.715, 4.994, 5.796], [6.366, 0.726, 2.497], [4.001, 6.693, 1.05], [8.051, 4.092, 7.379], [5.247, 9.737, 6.932], [7.082, 0.529, 5.554], [4.468, 9.825, 1.174], [7.192, 0.407, 8.418], [5.555, 4.794, 7.738], [1.724, 0.286, 2.875], [3.438, 2.592, 3.624], [1.643, 6.373, 9.915], [9.916, 1.057, 9.616], [6.201, 2.991, 3.621], [0.09, 7.083, 6.533], [3.717, 6.863, 8.639], [6.337, 5.337, 5.229], [6.795, 6.666, 0.628], [9.374, 9.527, 7.161], [3.194, 9.39, 8.657], [3.426, 6.994, 3.628], [6.182, 8.389, 2.66], [10.096, 5.739, 1.248], [2.829, 8.341, 6.105], [8.419, 2.819, 4.77], [0.443, 7.236, 3.621], [0.956, 2.114, 4.709], [0.31, 3.741, 9.832], [4.417, 1.512, 9.334], [8.312, 8.128, 5.204], [5.209, 7.165, 6.559], [6.64, 3.3, 9.552], [6.018, 2.281, 7.097], [1.874, 5.026, 7.69], [3.464, 4.382, 9.707]], "Si": [[4.717, 3.207, 2.837], [6.657, 3.56, 7.942], [0.456, 2.303, 9.045], [5.147, 5.54, 6.305], [5.285, 9.795, 2.553], [3.492, 5.968, 2.421], [6.348, 0.662, 7.05], [2.71, 5.615, 8.921], [9.689, 8.416, 5.993], [7.216, 7.987, 1.407], [0.172, 6.889, 0.131]], "Y": [[9.915, 5.15, 7.594], [2.647, 10.154, 4.922], [1.897, 6.553, 5.156], [9.588, 1.078, 5.817], [6.217, 1.135, 0.12], [2.238, 3.274, 6.186], [5.492, 5.089, 0.199], [2.95, 8.418, 0.274], [9.025, 9.442, 9.254], [6.226, 8.469, 5.094], [10.202, 9.339, 2.9]]}}, "run_times": ["a learned potential's quench at 7 K/ps in LAMMPS, 4 melts to a run, 4 runs (398 to 403 atoms): 4,131 to 4,655 s each on 4 vCPUs (AMD EPYC).", "a learned potential's quench of 6 small cells in LAMMPS (80 atoms): 230 s on 4 vCPUs (AMD EPYC).", "r²SCAN relaxation, 6 runs (80 to 83 atoms): 24 to 59 s each on 16 vCPUs (AMD EPYC, Intel Xeon).", "r²SCAN single point, 6 runs (80 to 83 atoms): 7 to 15 s each on 16 vCPUs (AMD EPYC, Intel Xeon).", "HSE06 single point, 6 runs (80 to 83 atoms): 12 to 36 s each on 16 vCPUs (AMD EPYC, Intel Xeon)."]}